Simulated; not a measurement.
{"formula": "Nb5Cu4Ge4", "space_group": "I4/m", "property": "plasma frequency and Fermi velocity", "method": {"name": "r²SCAN", "program": "The DFT code and BoltzTraP2 26.3.1", "known_error": "In our tests on 28 metals, its plasma frequencies missed the measured ones by 13% in the median and were mostly too high, most of all in the magnets Fe and FeSn, at 1.7 and 2.6 times the measured."}, "notes": ["BoltzTraP2 interpolated the bands from 404 irreducible k-points. The sums over the Fermi surface are at 300 K, without spin–orbit coupling. The plasma frequency is Drude's, unscreened. All electrons are taken to have one mean free path λ, which isn't calculated. Correlations that make electrons heavier are left out."], "values": {"plasma_frequency_eV": 2.44, "rms_fermi_velocity_1e5_m_per_s": 3.44, "resistivity_times_mean_free_path_1e-16_ohm_m2": 29.5, "lowest_plasma_frequency_eV": 2.12, "highest_plasma_frequency_eV": 2.97, "resistivity_times_mean_free_path_along_best_axis_1e-16_ohm_m2": 20.7, "resistivity_times_mean_free_path_along_worst_axis_1e-16_ohm_m2": 37.4}, "structure": {"cell": {"a": 10.318, "c": 3.662}, "sites": [["Nb", "2a", 0, 0, 0], ["Nb", "8h", 0.3047, 0.372, 0], ["Cu", "8h", 0.1009, 0.5792, 0], ["Ge", "8h", 0.0605, 0.2527, 0]], "relaxed_in": "r²SCAN", "starting_structure": "a guess, made by putting other elements into another crystal's structure, and relaxing or resizing it with learned potentials"}, "ground_state": {"method": "r²SCAN", "program": "dft", "energy_above_hull_meV_per_atom": 0, "magnetic_order": "none"}, "notes_on_the_results": {"notes": ["The plasma frequency is 2.12 eV in the ab plane and 2.97 along c, with a root mean square of 2.44. On their own k-mesh, these sums have 0.29 states per eV and atom at the Fermi level.", "The resistivity times λ is 37.4 × 10⁻¹⁶ Ω m² in the ab plane and 20.7 along c, with a harmonic mean of 29.5."]}, "run_times": {"this_property": ["r²SCAN single point with band energies, 5 runs (13 atoms, 324 k-points): from 11 s (bands at 56 k-points) to 32 s (bands at 320 k-points) on 16 vCPUs (AMD EPYC), summing to 1.9 min.", "BoltzTraP2, band interpolation and Boltzmann transport, 3 runs (13 atoms): from 3 s (5 bands, 56 irreducible k-points) to 3 s (5 bands, 404 irreducible k-points) on 4 vCPUs (AMD EPYC), summing to 9 s.", "Together these used 32 vCPU-minutes."]}}